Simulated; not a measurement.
{"formula": "KAt", "space_group": "Fm-3m", "property": "relaxed structure and formation energy", "method": {"name": "r²SCAN+rVV10", "program": "our DFT code", "known_error": "On compounds with a large volume per atom in our tests, it missed measured formation enthalpies by 0.06 eV per atom and volumes by 1.7% on average."}, "notes": ["A learned potential took the relaxation's first steps, and DFT finished it. No distortion of lower symmetry was looked for, except any that an order of spins or orbitals brings, so the crystal may be unstable against one.", "The values with spin–orbit coupling rest on a further run, with no atom moved. All the others leave it out. In our tests on six compounds, our DFT code and VASP differed by 0.01 eV per atom on average in the coupling's effect on the formation energy.", "The hull is built from a list of measured and predicted phases of these elements, in the same method. Most of those were relaxed by a learned potential and then loosely by DFT, which in a few left the potential's cell as it was.", "Nearly all the compounds of At from which the hull is built are copies of like elements' compounds, so a missing competing phase is likelier than usual.", "Spin–orbit coupling, left out unless a result names it, is strong in At. In our r²SCAN tests it raised four astatides' formation energies by 0.2 eV per At atom, lowered KAtF₄'s by as much, and narrowed the astatides' gaps by up to 0.9 eV.", "Astatine has no stable isotope, so this crystal is radioactive.", "The gap in r²SCAN+rVV10 is typically 20 to 30% too narrow, by our tests.", "With spin–orbit coupling a gap in r²SCAN+rVV10 is usually too narrow, so it needn't be nearer the real one than the gap without."], "structure": {"cell": {"a": 7.18}, "sites": [["K", "4a", 0, 0, 0], ["At", "4b", 0.5, 0.5, 0.5]], "relaxed_in": "r²SCAN+rVV10", "before_relaxation": {"source": "a guess, made by putting other elements into another crystal's structure, with its cell estimated from like compounds, by learned potentials and a fit to DFT's volumes", "space_group": "Fm-3m", "cell": {"a": 7.231}, "sites": [["K", "4a", 0, 0, 0], ["At", "4b", 0.5, 0.5, 0.5]]}}, "values": {"formation_energy_eV_per_atom": -1.491, "energy_above_hull_meV_per_atom": 0, "band_gap_eV": 3.57, "gap_is_direct": true, "least_direct_gap_eV": 3.57, "density_g_per_cm3": 4.47, "volume_Å3_per_atom": 46.27, "magnetic_order": "none", "formation_energy_with_spin_orbit_eV_per_atom": -1.375, "band_gap_with_spin_orbit_eV": 2.71, "least_direct_gap_with_spin_orbit_eV": 2.71, "dimensions_of_bonding": 3, "is_polar": false, "nearest_neighbours_Å": {"K–At": 3.59}, "neighbours": {"K": "6 At at 3.59 Å [KAt₆ octahedron]", "At": "6 K at 3.59 Å"}, "lowest_mixture_of_other_formulas": [{"formula": "K6At5", "space_group": "C2/m", "share_of_atoms": 0.733, "formation_energy_eV_per_atom": -1.303, "structure_is_by_analogy": true}, {"formula": "K3At5", "space_group": "P1", "share_of_atoms": 0.267, "formation_energy_eV_per_atom": -1.044, "structure_is_by_analogy": true}], "energy_above_that_mixture_meV_per_atom": -257}, "notes_on_the_results": {"notes": ["The formation energy is relative to bcc K and solid At₂ (a calculated form, as the solid has never been made).", "Another structure of this formula, one built by analogy with a form of KI, in space group P6_3/mmc, lies 19 meV per atom above the crystal.", "The relaxed crystal is itself among the listed phases, one built by analogy with a form of KI.", "No moments survive from a start with parallel spins.", "The band gap is direct, at Γ."]}, "run_times": {"relaxation_and_ground_state": ["The learned potential PET-MAD, first guess at the structure, which DFT may not use (2 atoms): 11 s on 4 vCPUs (AMD EPYC).", "Our DFT code, r²SCAN+rVV10 single point, 2 runs (2 atoms): 6 s (4×4×4 k-mesh) and 11 s (5×5×5 k-mesh, spin-polarised) on 4 vCPUs (Intel Xeon).", "Our DFT code, r²SCAN+rVV10 relaxation, 2 runs (2 atoms): 12 s (432 k-points, 2 steps) and 38 s (5×5×5 k-mesh, 15 steps) on 4 vCPUs (Intel Xeon).", "Our DFT code, r²SCAN+rVV10 single point with band energies, 2 runs (2 atoms, 5×5×5 k-mesh): 3 s (bands at 2 k-points) and 6 s (bands at 29 k-points) on 4 vCPUs (Intel Xeon).", "Our DFT code, r²SCAN+rVV10+SOC single point with band energies, 2 runs (2 atoms, 4×4×4 k-mesh): 18 s (with a search for the band edges over many further k-points) and 19 s (bands at 6 k-points) on 4 vCPUs (Intel Xeon).", "Together these used 8.3 vCPU-minutes."]}}